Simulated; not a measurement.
{"series": "Ordered monolayers: R = 1H,1H,2H,2H-perfluorohexyl; bare rutile TiO₂(110); 2.09 molecules per nm²", "what_changes": "the head", "about": "These values are gathered from the members' own records, and the series may have further members that aren't given here. A pair of members is compared in the methods that have both. The methods disagree on it if two put it in opposite orders, each by more than any stated margin, and it's otherwise too close to tell if one is within that margin. Signs are counted likewise. A percentage is null where the mean size is within the margin. Agreement between methods doesn't show that they're right.", "quantities": [{"quantity": "the energy of the equation, per molecule, in eV", "methods_and_checks": ["Plane-wave PAW DFT in VASP 6.6.1, at 0 K with no vibrations. rev-vdW-DF2 relaxed the structures, and r²SCAN+rVV10, optB88-vdW and BEEF-vdW are single points on those. These calculations missed our marks against measured monolayers, as their changes of work function are off by 69 to 87%, mostly too negative, and their energies are unchecked. A second, harder search of 55 random layers found a packing over 0.1 eV lower for 3 of them, by up to 0.3 eV (16%). It moved their changes of work function, which depend strongly on the packing, by about 0.14 eV (12%) on average, and by up to 1.6 eV."], "members": [{"member": "R–COOH → RCOO* + H*", "rev-vdW-DF2": -2.27, "r²SCAN+rVV10": -2.62, "optB88-vdW": -2.64, "BEEF-vdW": -1.87}, {"member": "R–PO(OH)₂ → RPO₃H* + H*", "rev-vdW-DF2": -3.07, "r²SCAN+rVV10": -3.46, "optB88-vdW": -3.45, "BEEF-vdW": -2.41}, {"member": "R–SH → RS* + H*", "rev-vdW-DF2": -1.37, "r²SCAN+rVV10": -1.57, "optB88-vdW": -1.68}]}, {"quantity": "the change of work function, in eV", "methods_and_checks": ["Plane-wave PAW DFT in VASP 6.6.1, at 0 K with no vibrations. rev-vdW-DF2 relaxed the structures, and r²SCAN+rVV10, optB88-vdW and BEEF-vdW are single points on those. These calculations missed our marks against measured monolayers, as their changes of work function are off by 69 to 87%, mostly too negative, and their energies are unchecked. A second, harder search of 55 random layers found a packing over 0.1 eV lower for 3 of them, by up to 0.3 eV (16%). It moved their changes of work function, which depend strongly on the packing, by about 0.14 eV (12%) on average, and by up to 1.6 eV."], "members": [{"member": "R–COOH → RCOO* + H*", "rev-vdW-DF2": -0.86, "r²SCAN+rVV10": -0.88, "optB88-vdW": -0.85, "BEEF-vdW": -0.78}, {"member": "R–PO(OH)₂ → RPO₃H* + H*", "rev-vdW-DF2": 0.0, "r²SCAN+rVV10": 0.01, "optB88-vdW": 0.01, "BEEF-vdW": 0.07}, {"member": "R–SH → RS* + H*", "rev-vdW-DF2": 0.11, "r²SCAN+rVV10": 0.16, "optB88-vdW": 0.11, "BEEF-vdW": 0.18}], "agreement": {"margin": 0.3, "all methods": {"on_each_member's_sign": {"agree": 1, "disagree": 0, "too_close_to_tell": 2}, "on_each_pair's_order": {"agree": 2, "disagree": 0, "too_close_to_tell": 1}}, "r²SCAN+rVV10 against rev-vdW-DF2": {"on_each_member's_sign": {"agree": 1, "disagree": 0, "too_close_to_tell": 2}, "on_each_pair's_order": {"agree": 2, "disagree": 0, "too_close_to_tell": 1}, "mean_difference": 0.0133, "mean_absolute_difference_as_percent_of_the_mean_size": 8.2, "mean_absolute_difference_in_changes_between_members_as_percent_of_their_mean_size": 7.2}, "optB88-vdW against rev-vdW-DF2": {"on_each_member's_sign": {"agree": 1, "disagree": 0, "too_close_to_tell": 2}, "on_each_pair's_order": {"agree": 2, "disagree": 0, "too_close_to_tell": 1}, "mean_difference": 0.00667, "mean_absolute_difference_as_percent_of_the_mean_size": 2.1, "mean_absolute_difference_in_changes_between_members_as_percent_of_their_mean_size": 1.0}, "BEEF-vdW against rev-vdW-DF2": {"on_each_member's_sign": {"agree": 1, "disagree": 0, "too_close_to_tell": 2}, "on_each_pair's_order": {"agree": 2, "disagree": 0, "too_close_to_tell": 1}, "mean_difference": 0.0733, "mean_absolute_difference_as_percent_of_the_mean_size": 22.7, "mean_absolute_difference_in_changes_between_members_as_percent_of_their_mean_size": 1.0}}}]}